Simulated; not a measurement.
{"material": "Pnnm FeP₂(010) on Aea2 Si₂CN₄(100)", "family": "junctions of semiconductors and insulators", "design": {"substrate": "Si2CN4", "film": "FeP2", "fit": 1}, "method": "One abrupt interface between two stoichiometric slabs in vacuum, at 0 K, with the film strained to the substrate. Indices are on the axes of each space group's standard setting. Each crystal was relaxed beforehand in r²SCAN+rVV10 in VASP. The learned potential PET-MAD ranked its faces and endings, and with D3 chose the arrangement, and but for magnetic metals and some other magnets set the film's thinning and inner displacements and each slab's far face, which DFT holds as they are. r²SCAN+rVV10 in our DFT code (PAW, 480 eV, dipole correction) relaxed up to 6 Å on each side of the interface, and the same atoms of each slab alone, for up to three pairs of endings. The values are those of the pair with the highest work of separation less the cost of its two cuts, which is the potential's less what the bare slabs gain in DFT. Band edges are those of the unstrained bulk crystals in HSE06, plus any spin–orbit shift from r²SCAN in VASP, lined up by the atoms' potentials in each slab's middle, and followed to the interface along any field there.", "check_against_measurements": {"summary": "The valence offsets were compared with published measurements on 103 pairs, whatever face was measured, and the conduction offsets on 40, many of them derived from measured gaps. They were 0.91 and 0.93 eV off (root mean square). Half of the valence offsets were within 0.38 eV, but 19 missed by over 1 eV, and the worst by 3.9 eV. Sorted afterwards, those with a face that is said to be made neutral by a partly filled plane, or with a warning of a field, did no better than predicting no change, and those with a gap of over 6 eV were about 1.2 eV off. The work and the dipole are unchecked. About a fifth of the library was added after this comparison: most of its magnets, ordered alloys and semimetals, every crystal of over 24 atoms, and those with Pr, Nd or a noble gas.", "properties": {"valence offset": {"bar": "missed, with a mean error in a change of 0.92 eV, against a bar of 0.35 and 1.76 for predicting no change", "least_change_taken_as_resolved": "0.95 eV"}, "conduction offset": {"bar": "missed, with a mean error in a change of 0.70 eV, against a bar of 0.35 and 1.42 for predicting no change", "least_change_taken_as_resolved": "0.95 eV"}}}, "known_limit": "Our DFT code often warns that a k-mesh, which is shifted off Γ, lacks the crystal's symmetry. For 107 bulk crystals with that warning, the HSE06 gaps were within 0.1 eV of VASP's. Its effect on the slabs is untested.", "warnings": ["Nothing tests how far the two crystals would react in time, or whether this interface could be grown. Other faces, endings or oxygen contents can give very different values."], "caution": "Some of these results are doubtful; see the notes after them.", "substrate": {"formula": "Si2CN4", "space_group": "Aea2", "lattice_lengths_A": [5.447, 13.937, 4.835], "face": "(100)", "cells_in_the_ending": 1, "outer_planes_before_relaxing": "SiN, CN₂ at 0.7 Å, SiN at 1.3 Å, SiN at 2.8 Å", "on_the_relaxed_bare_face": "each element's outermost atom lies at a depth of 0.0 Å for N, 0.4 Å for C and 0.5 Å for Si", "hse06_gap_eV": 5.77, "r2scan_rvv10_gap_without_spin_orbit_coupling_eV": 4.9, "spin_orbit_coupling_included": false, "bare_ionisation_energy_eV": 7.69, "bare_electron_affinity_eV": 1.92}, "film": {"formula": "FeP2", "space_group": "Pnnm", "lattice_lengths_A": [4.918, 5.621, 2.711], "face": "(010)", "cells_in_the_ending": 1, "outer_planes_before_relaxing": "P, Fe at 0.7 Å, P at 1.5 Å, P at 2.8 Å", "on_the_relaxed_bare_face": "each element's outermost atom lies at a depth of 0.0 Å for P and 0.9 Å for Fe", "note": "The lattice lengths are the unstrained crystal's, and the bare levels the strained film's.", "hse06_gap_eV": 1.61, "r2scan_rvv10_gap_without_spin_orbit_coupling_eV": 0.68, "spin_orbit_coupling_included": false, "bare_ionisation_energy_eV": 6.51, "bare_electron_affinity_eV": 4.9}, "fit": "5 cells of FeP₂(010) on 2 of Si₂CN₄(100), with [102] along [011], in 67.4 Å² and 218 atoms; the film is strained by +2.9% and −1.8% in the plane and +0.1% along its normal", "values": {"valence_offset_eV": 1.44, "conduction_offset_eV": -2.71, "work_of_separation_J_per_m2": 1.28, "shortest_distance_across_A": 1.68, "interface_dipole_eV": 0.27, "alignment": "straddling (type I), with the lower conduction edge in FeP₂ and the higher valence edge in FeP₂"}, "standard_errors": {}, "definitions": {"valence_offset_eV": "The film's valence edge less the substrate's.", "conduction_offset_eV": "The film's conduction edge less the substrate's.", "work_of_separation_J_per_m2": "The energy to part the interface into two relaxed slabs, with the film still strained.", "shortest_distance_across_A": "The shortest distance between an atom of the substrate and one of the film.", "interface_dipole_eV": "How far joining raises the film's levels against the substrate's, from where a common vacuum level puts them."}, "search": ["the learned potential PET-MAD, with D3's dispersion, relaxed 32 placings, and has a work of separation of 1.52 J/m² for this one", "Si₂CN₄ ends, before relaxing and in one cell of its face, in SiN, CN₂ at 0.7 Å, SiN at 1.3 Å, SiN at 2.8 Å", "FeP₂ ends, before relaxing and in one cell of its face, in P, Fe at 0.7 Å, P at 1.5 Å, P at 2.8 Å"], "other_endings": [], "bonding": "shortest distance across 1.68 Å (P–N, the film's atom first); contacts within 1.17 times their covalent radii and 0.7 Å of both atoms' shortest: P–N 3.0 per nm² at 1.68–1.92 Å, Fe–N 1.5 per nm² at 2.14 Å, P–Si 1.5 per nm² at 2.25 Å, Fe–Si 1.5 per nm² at 2.37 Å", "structure": {"cell_A": [[-2.418, 6.968, 0.0], [-9.67, 0.0, 0.0], [0.0, 0.0, 53.76]], "symbols": "N Si N C N Si N N Si N C N Si N N Si N C N Si N N Si N C N Si N N Si N C N Si N N Si N C N Si N N Si N C N Si N N Si N C N Si N N Si N C N Si N N Si N C N Si N N Si N C N Si N N Si N C N Si N N Si N C N Si N N Si N C N Si N P Fe P P Fe P P Fe P P Fe P P Fe P P Fe P P Fe P P Fe P P Fe P P Fe P P Fe P P Fe P P Fe P P Fe P P Fe P P Fe P P Fe P P Fe P P Fe P P Fe P P Fe P P Fe P P Fe P P Fe P P Fe P P Fe P P Fe P P Fe P P Fe P P Fe P P Fe P P Fe P P Fe P P Fe P P Fe P P Fe P P Fe P P Fe P P Fe P P Fe P", "substrate_atoms": 98, "positions_from_the_learned_potential_A": [[-10.4, 2.68, 6.84], [-2.22, 2.33, 7.34], [-2.95, 0.84, 7.27], [-5.12, 6.6, 7.3], [-9.82, 5.42, 7.33], [-9.69, 3.79, 7.86], [-3.17, 3.5, 8.14], [-10.41, 3.74, 9.48], [-2.42, 4.1, 9.59], [-2.69, 5.76, 9.78], [-2.63, 6.93, 10.08], [-9.9, 1.13, 10.36], [-9.67, 2.79, 10.7], [-3.16, 3.19, 10.86], [-10.41, 3.17, 12.21], [-2.41, 2.82, 12.37], [-2.69, 1.2, 12.75], [-2.66, 0.0, 12.89], [-9.94, 5.77, 13.03], [-9.66, 4.15, 13.42], [-3.15, 3.8, 13.57], [-10.41, 3.8, 14.94], [-2.41, 4.15, 15.09], [-2.69, 5.77, 15.48], [-0.24, 0.0, 15.62], [-9.94, 1.2, 15.76], [-9.66, 2.82, 16.14], [-3.15, 3.17, 16.3], [-10.41, 3.17, 17.66], [-2.41, 2.82, 17.81], [-2.69, 1.2, 18.2], [-2.66, 0.0, 18.34], [-9.94, 5.77, 18.48], [-9.66, 4.15, 18.87], [-3.15, 3.8, 19.02], [-10.42, 3.78, 20.38], [-2.41, 4.19, 20.52], [-2.63, 5.85, 20.84], [-0.21, 0.04, 21.14], [-9.93, 1.2, 21.48], [-9.68, 2.87, 21.64], [-3.15, 3.25, 21.78], [-10.44, 3.39, 23.14], [-2.45, 3.15, 23.36], [-2.74, 1.46, 24.05], [-2.6, 0.28, 23.6], [-9.6, 6.08, 22.98], [-9.63, 4.66, 23.96], [-3.15, 4.13, 24.51], [-5.57, 2.68, 6.84], [-7.06, 2.33, 7.34], [-7.78, 0.84, 7.27], [-9.96, 6.6, 7.3], [-4.99, 5.42, 7.33], [-4.86, 3.79, 7.86], [-8.01, 3.5, 8.14], [-5.57, 3.74, 9.48], [-7.25, 4.1, 9.59], [-7.52, 5.76, 9.78], [-7.47, 6.93, 10.08], [-5.06, 1.13, 10.36], [-4.83, 2.79, 10.7], [-8.0, 3.19, 10.86], [-5.57, 3.17, 12.21], [-7.25, 2.82, 12.37], [-7.53, 1.2, 12.75], [-7.5, 0.0, 12.89], [-5.11, 5.77, 13.03], [-4.83, 4.15, 13.42], [-7.99, 3.8, 13.57], [-5.57, 3.8, 14.94], [-7.25, 4.15, 15.09], [-7.53, 5.77, 15.48], [-5.08, 0.0, 15.62], [-5.11, 1.2, 15.76], [-4.83, 2.82, 16.14], [-7.99, 3.17, 16.3], [-5.57, 3.17, 17.66], [-7.25, 2.82, 17.81], [-7.53, 1.2, 18.2], [-7.5, 0.0, 18.34], [-5.11, 5.77, 18.48], [-4.83, 4.15, 18.87], [-7.99, 3.8, 19.02], [-5.58, 3.79, 20.37], [-7.24, 4.23, 20.5], [-7.41, 5.89, 20.8], [-5.01, 0.08, 21.12], [-5.07, 1.24, 21.47], [-4.83, 2.92, 21.65], [-8.02, 3.29, 21.75], [-5.58, 3.48, 23.1], [-7.21, 3.03, 23.24], [-7.44, 1.39, 23.74], [-7.29, 0.26, 23.33], [-4.91, 6.11, 23.32], [-4.8, 4.57, 24.28], [-8.07, 4.0, 24.36], [-5.16, 0.03, 46.92], [-3.18, 0.67, 46.08], [-3.58, 2.76, 45.45], [-3.56, 0.01, 44.1], [-3.14, 3.52, 43.37], [-2.73, 1.46, 42.64], [-5.15, 0.05, 41.32], [-3.14, 0.74, 40.58], [-3.56, 2.81, 39.84], [-3.56, 0.02, 38.51], [-3.14, 3.52, 37.77], [-2.73, 1.45, 37.03], [-5.15, 0.05, 35.69], [-3.14, 0.74, 34.95], [-3.56, 2.81, 34.21], [-3.56, 0.02, 32.88], [-3.14, 3.52, 32.14], [-2.73, 1.45, 31.4], [-5.13, 0.06, 30.1], [-3.13, 0.74, 29.31], [-3.57, 2.82, 28.6], [-5.98, 6.91, 27.2], [-3.18, 3.52, 26.51], [-2.66, 1.53, 25.91], [-5.16, 5.61, 46.92], [-3.18, 6.25, 46.08], [-1.17, 1.37, 45.45], [-3.56, 5.58, 44.1], [-10.4, 2.12, 43.37], [-0.31, 0.06, 42.64], [-5.15, 5.63, 41.32], [-3.14, 6.31, 40.58], [-1.14, 1.41, 39.84], [-3.56, 5.59, 38.51], [-10.4, 2.13, 37.77], [-0.31, 0.06, 37.03], [-5.15, 5.63, 35.69], [-3.14, 6.31, 34.95], [-1.14, 1.41, 34.21], [-3.56, 5.59, 32.88], [-10.4, 2.13, 32.14], [-0.31, 0.06, 31.4], [-5.15, 5.63, 30.06], [-3.15, 6.31, 29.34], [-1.13, 1.41, 28.62], [-3.59, 5.62, 27.21], [-10.37, 2.08, 26.65], [-0.3, 0.07, 25.76], [-2.74, 4.21, 46.92], [-10.43, 4.85, 46.08], [-10.84, 6.94, 45.45], [-10.81, 4.19, 44.1], [-7.98, 0.73, 43.37], [-9.98, 5.64, 42.64], [-2.73, 4.24, 41.32], [-10.4, 4.92, 40.58], [-8.39, 0.02, 39.84], [-10.81, 4.2, 38.51], [-7.98, 0.73, 37.77], [-9.98, 5.63, 37.03], [-2.73, 4.24, 35.69], [-10.4, 4.92, 34.95], [-8.39, 0.02, 34.21], [-10.81, 4.2, 32.88], [-7.98, 0.73, 32.14], [-9.98, 5.63, 31.4], [-2.74, 4.24, 30.07], [-10.41, 4.91, 29.35], [-8.41, 0.02, 28.63], [-10.85, 4.15, 27.33], [-8.01, 0.7, 26.63], [-10.02, 5.6, 25.95], [-10.0, 2.82, 46.92], [-8.02, 3.46, 46.08], [-8.42, 5.55, 45.45], [-8.4, 2.8, 44.1], [-7.98, 6.3, 43.37], [-7.56, 4.24, 42.64], [-9.98, 2.84, 41.32], [-7.98, 3.52, 40.58], [-8.39, 5.59, 39.84], [-8.39, 2.81, 38.51], [-7.98, 6.31, 37.77], [-7.57, 4.24, 37.03], [-9.98, 2.84, 35.69], [-7.98, 3.52, 34.95], [-8.39, 5.59, 34.21], [-8.39, 2.81, 32.88], [-7.98, 6.31, 32.14], [-7.57, 4.24, 31.4], [-9.98, 2.85, 30.09], [-7.97, 3.52, 29.36], [-8.38, 5.59, 28.65], [-8.4, 2.76, 27.31], [-8.03, 6.28, 26.68], [-7.58, 4.28, 25.95], [-7.58, 1.43, 46.92], [-5.6, 2.06, 46.08], [-6.0, 4.15, 45.45], [-5.98, 1.4, 44.1], [-5.56, 4.91, 43.37], [-5.14, 2.85, 42.64], [-7.57, 1.45, 41.32], [-5.56, 2.13, 40.58], [-5.98, 4.2, 39.84], [-5.97, 1.41, 38.51], [-5.56, 4.91, 37.77], [-5.15, 2.84, 37.03], [-7.57, 1.45, 35.69], [-5.56, 2.13, 34.95], [-5.98, 4.2, 34.21], [-5.97, 1.41, 32.88], [-5.56, 4.91, 32.14], [-5.15, 2.84, 31.4], [-7.57, 1.45, 30.09], [-5.56, 2.12, 29.38], [-5.96, 4.18, 28.6], [-6.01, 1.35, 27.38], [-5.58, 4.82, 26.51], [-5.19, 2.69, 25.93]], "relaxed_positions_A": [[-10.4, 2.68, 6.84], [-2.22, 2.33, 7.34], [-2.95, 0.84, 7.27], [-5.12, 6.6, 7.3], [-9.82, 5.42, 7.33], [-9.69, 3.79, 7.86], [-3.17, 3.5, 8.14], [-10.41, 3.74, 9.48], [-2.42, 4.1, 9.59], [-2.69, 5.76, 9.78], [-2.63, 6.93, 10.08], [-9.9, 1.13, 10.36], [-9.67, 2.79, 10.7], [-3.16, 3.19, 10.86], [-10.41, 3.17, 12.21], [-2.41, 2.82, 12.37], [-2.69, 1.2, 12.75], [-2.66, 0.0, 12.89], [-9.94, 5.77, 13.03], [-9.66, 4.15, 13.42], [-3.15, 3.8, 13.57], [-10.41, 3.8, 14.94], [-2.41, 4.15, 15.09], [-2.69, 5.77, 15.48], [-0.24, 0.0, 15.62], [-9.94, 1.2, 15.76], [-9.66, 2.82, 16.14], [-3.15, 3.17, 16.3], [-10.41, 3.17, 17.66], [-2.41, 2.82, 17.81], [-2.69, 1.2, 18.2], [-2.66, 0.0, 18.34], [-9.94, 5.77, 18.48], [-9.66, 4.15, 18.87], [-3.15, 3.8, 19.02], [-10.43, 3.8, 20.37], [-2.42, 4.21, 20.53], [-2.65, 5.87, 20.84], [-0.23, 0.07, 21.14], [-9.96, 1.23, 21.47], [-9.7, 2.9, 21.65], [-3.15, 3.28, 21.8], [-10.45, 3.43, 23.13], [-2.47, 3.2, 23.39], [-2.66, 1.55, 24.13], [-2.57, 0.38, 23.66], [-9.48, 6.05, 23.02], [-9.59, 4.64, 23.99], [-3.21, 4.16, 24.52], [-5.57, 2.68, 6.84], [-7.06, 2.33, 7.34], [-7.78, 0.84, 7.27], [-9.96, 6.6, 7.3], [-4.99, 5.42, 7.33], [-4.86, 3.79, 7.86], [-8.01, 3.5, 8.14], [-5.57, 3.74, 9.48], [-7.25, 4.1, 9.59], [-7.52, 5.76, 9.78], [-7.47, 6.93, 10.08], [-5.06, 1.13, 10.36], [-4.83, 2.79, 10.7], [-8.0, 3.19, 10.86], [-5.57, 3.17, 12.21], [-7.25, 2.82, 12.37], [-7.53, 1.2, 12.75], [-7.5, 0.0, 12.89], [-5.11, 5.77, 13.03], [-4.83, 4.15, 13.42], [-7.99, 3.8, 13.57], [-5.57, 3.8, 14.94], [-7.25, 4.15, 15.09], [-7.53, 5.77, 15.48], [-5.08, 0.0, 15.62], [-5.11, 1.2, 15.76], [-4.83, 2.82, 16.14], [-7.99, 3.17, 16.3], [-5.57, 3.17, 17.66], [-7.25, 2.82, 17.81], [-7.53, 1.2, 18.2], [-7.5, 0.0, 18.34], [-5.11, 5.77, 18.48], [-4.83, 4.15, 18.87], [-7.99, 3.8, 19.02], [-5.58, 3.8, 20.37], [-7.24, 4.25, 20.51], [-7.4, 5.93, 20.75], [-5.01, 0.11, 21.11], [-5.07, 1.26, 21.49], [-4.83, 2.95, 21.67], [-8.03, 3.33, 21.75], [-5.61, 3.54, 23.08], [-7.21, 3.02, 23.24], [-7.46, 1.39, 23.65], [-7.24, 0.25, 23.32], [-4.96, 6.19, 23.4], [-4.84, 4.62, 24.31], [-8.07, 3.93, 24.41], [-5.14, -0.08, 46.98], [-3.16, 0.56, 46.15], [-3.56, 2.65, 45.52], [-3.54, -0.1, 44.17], [-3.12, 3.4, 43.43], [-2.7, 1.34, 42.7], [-5.13, -0.06, 41.38], [-3.12, 0.62, 40.64], [-3.54, 2.69, 39.9], [-3.54, -0.09, 38.57], [-3.12, 3.41, 37.83], [-2.71, 1.34, 37.09], [-5.13, -0.06, 35.76], [-3.12, 0.62, 35.02], [-3.54, 2.69, 34.28], [-3.54, -0.09, 32.95], [-3.12, 3.41, 32.21], [-2.71, 1.34, 31.47], [-5.1, -0.03, 30.13], [-3.1, 0.67, 29.34], [-3.6, 2.75, 28.61], [-5.9, 6.88, 27.19], [-3.4, 3.51, 26.55], [-2.53, 1.62, 26.04], [-5.14, 5.49, 46.98], [-3.16, 6.13, 46.15], [-1.15, 1.25, 45.52], [-3.54, 5.47, 44.17], [-10.38, 2.01, 43.43], [-0.29, -0.05, 42.7], [-5.13, 5.52, 41.38], [-3.12, 6.2, 40.64], [-1.12, 1.3, 39.9], [-3.54, 5.48, 38.57], [-10.38, 2.01, 37.83], [-0.29, -0.06, 37.09], [-5.13, 5.52, 35.76], [-3.12, 6.2, 35.02], [-1.12, 1.3, 34.28], [-3.54, 5.48, 32.95], [-10.38, 2.01, 32.21], [-0.29, -0.06, 31.47], [-5.13, 5.54, 30.12], [-3.12, 6.19, 29.39], [-1.07, 1.29, 28.66], [-3.57, 5.53, 27.24], [-10.12, 1.79, 26.7], [-0.19, -0.1, 25.74], [-2.72, 4.1, 46.98], [-10.41, 4.74, 46.15], [-10.82, 6.83, 45.52], [-10.79, 4.08, 44.17], [-7.96, 0.62, 43.43], [-9.96, 5.53, 42.7], [-2.71, 4.12, 41.38], [-10.38, 4.8, 40.64], [-8.37, -0.09, 39.9], [-10.79, 4.09, 38.57], [-7.96, 0.62, 37.83], [-9.96, 5.52, 37.09], [-2.71, 4.12, 35.76], [-10.38, 4.8, 35.02], [-8.37, -0.09, 34.28], [-10.79, 4.09, 32.95], [-7.96, 0.62, 32.21], [-9.96, 5.52, 31.47], [-2.73, 4.12, 30.12], [-10.39, 4.77, 29.4], [-8.37, -0.13, 28.68], [-10.9, 3.88, 27.27], [-7.9, 0.51, 26.69], [-9.99, 5.44, 26.05], [-9.98, 2.71, 46.98], [-7.99, 3.35, 46.15], [-8.4, 5.44, 45.52], [-8.38, 2.68, 44.17], [-7.96, 6.19, 43.43], [-7.54, 4.13, 42.7], [-9.96, 2.73, 41.38], [-7.96, 3.41, 40.64], [-8.37, 5.48, 39.9], [-8.37, 2.69, 38.57], [-7.96, 6.19, 37.83], [-7.55, 4.12, 37.09], [-9.96, 2.73, 35.76], [-7.96, 3.41, 35.02], [-8.37, 5.48, 34.28], [-8.37, 2.69, 32.95], [-7.96, 6.19, 32.21], [-7.55, 4.12, 31.47], [-9.95, 2.73, 30.15], [-7.94, 3.41, 29.41], [-8.37, 5.47, 28.7], [-8.32, 2.62, 27.38], [-7.98, 6.16, 26.71], [-7.55, 4.16, 25.99], [-7.56, 1.31, 46.98], [-5.58, 1.95, 46.15], [-5.98, 4.04, 45.52], [-5.96, 1.29, 44.17], [-5.54, 4.8, 43.43], [-5.12, 2.74, 42.7], [-7.54, 1.34, 41.38], [-5.54, 2.02, 40.64], [-5.96, 4.09, 39.9], [-5.95, 1.3, 38.57], [-5.54, 4.8, 37.83], [-5.13, 2.73, 37.09], [-7.54, 1.34, 35.76], [-5.54, 2.02, 35.02], [-5.96, 4.09, 34.28], [-5.95, 1.3, 32.95], [-5.54, 4.8, 32.21], [-5.13, 2.73, 31.47], [-7.54, 1.34, 30.14], [-5.55, 2.02, 29.44], [-5.95, 4.1, 28.65], [-5.97, 1.27, 27.43], [-5.64, 4.78, 26.53], [-5.25, 2.58, 25.88]], "largest_force_eV_per_A": 0.028}, "notes_on_the_results": {"warnings": ["Alone, the slab of FeP₂ has states deep in its gap, as a face that isn't fully reconstructed does. Its bare levels, the dipole and the work may therefore be far from a real surface's, and so may the line-up where the crystals hardly bond."]}, "run_times": ["structure search with the learned potential PET-MAD and D3 (218 atoms): 874 s on 16 vCPUs (AMD EPYC).", "r²SCAN+rVV10 potentials and edges of a bulk crystal in our DFT code, 2 runs (6 to 14 atoms): 5 to 7 s each on 16 vCPUs (AMD EPYC).", "HSE06 band edges of a bulk crystal in our DFT code, 2 runs (6 to 14 atoms): 6 to 16 s each on 16 vCPUs (AMD EPYC).", "r²SCAN+rVV10 relaxation of a slab in our DFT code, 3 runs (98 to 218 atoms): 48 to 988 s each on 16 vCPUs (AMD EPYC, Intel Xeon).", "r²SCAN+rVV10 single point of a slab in our DFT code, 3 runs (98 to 218 atoms): 27 to 243 s each on 16 vCPUs (AMD EPYC, Intel Xeon)."]}